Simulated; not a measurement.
{"material": "Fm-3m YB₁₂(110) on Fd-3m Gd₂Sn₂O₇(110)", "family": "metals on semiconductors and insulators", "design": {"substrate": "Gd2Sn2O7", "film": "YB12", "fit": 1}, "method": "One abrupt interface between two stoichiometric slabs in vacuum, at 0 K, with the film strained to the substrate. Indices are on the axes of each space group's standard setting. Each crystal was relaxed beforehand in r²SCAN+rVV10 in VASP. The learned potential PET-MAD ranked its faces and endings, and with D3 chose the arrangement, and but for magnetic metals and some other magnets set the film's thinning and inner displacements and each slab's far face, which DFT holds as they are. r²SCAN+rVV10 in our DFT code (PAW, 480 eV, dipole correction) relaxed up to 6 Å on each side of the interface, and the same atoms of each slab alone, for up to three pairs of endings. The values are those of the pair with the highest work of separation less the cost of its two cuts, which is the potential's less what the bare slabs gain in DFT. Band edges are those of the unstrained bulk crystals in HSE06, plus any spin–orbit shift from r²SCAN in VASP, lined up by the atoms' potentials in each slab's middle, and followed to the interface along any field there.", "check_against_measurements": {"summary": "The barriers were compared with published measurements on 249 pairs, whatever face was measured and with a pair's two barriers related by its measured gap, and were 0.45 eV off for electrons and 0.53 for holes (root mean square), with the largest misses on wide gaps. Their differences between two substrates under one metal beat predicting none, though for electrons only narrowly without the gaps of over 5 eV, but those between two metals on one substrate didn't: they were 0.44 eV off against 0.38, though 70% of those measured at 0.2 eV or more had the right sign. The works were compared with those of 62 pairs, mostly from liquid drops on ceramics or glass and then raised by 28% (the median by which the solid metals' calculated surface energies exceed their liquids' measured surface tensions), and were 0.76 J/m² too high on average, most of all on nitrides, SiC and diamond, and their differences were worse than predicting none (1.04 against 0.54 J/m²). The dipole is unchecked. Where two metals' barriers were calculated to differ by 0.65 eV or more, the measured difference was typically a third of that, so a ranking of metals is the calculation's, and may not hold in real contacts. The 25 electron barriers that were calculated at 0.6 eV or less, with 1.5 eV or more for holes, were 0.5 eV too low on average. About a fifth of the library was added after this comparison: most of its magnets, ordered alloys and semimetals, every crystal of over 24 atoms, and those with Pr, Nd or a noble gas. Eleven electron barriers with those metals, seven of them Cr's, were then 0.77 eV off, or 0.43 without Cr on BN, which was 2.2 eV too low. Three more were stopped unfinished.", "properties": {"electron barrier": {"bar": "missed, with an error in a change of substrate of 0.63 eV, against a bar of 0.40 and 1.31 for predicting no change", "least_change_taken_as_resolved": "0.65 eV"}, "hole barrier": {"bar": "missed, with an error in a change of substrate of 0.80 eV, against a bar of 0.40 and 1.71 for predicting no change", "least_change_taken_as_resolved": "0.8 eV"}}, "failed": {"a barrier's change between two metals on one substrate": "an error of 0.44 eV, against a bar of 0.40 and 0.38 for predicting no change", "work of separation": "an error in a change of 1.04 J/m², against a bar of 0.45 and 0.54 for predicting no change"}}, "known_limit": "Against measurements of liquid metals on crystals with a gap, this method's works of separation did worse than predicting no change. They are those of ideal, clean faces, and can be many times the measured ones, above all on diamond, SiC and nitrides. Where our DFT code holds a lanthanide's 4f shell in the core, it uses pslibrary's PAW files with an added f projector. That projector was set by agreement with VASP, so a repeat in VASP isn't wholly independent.", "warnings": ["The 4f electrons of Gd are held in the core, as for a trivalent atom, by pslibrary's PAW files with an added f projector that was set by agreement with VASP.", "Nothing tests how far the two crystals would react in time, or whether this interface could be grown. Other faces, endings or oxygen contents can give very different values."], "caution": "Some of these results are doubtful; see the notes after them.", "substrate": {"formula": "Gd2Sn2O7", "space_group": "Fd-3m", "lattice_lengths_A": [10.43, 10.43, 10.43], "face": "(110)", "cells_in_the_ending": 1, "outer_planes_before_relaxing": "GdSnO₂, O₂ at 0.6 Å, Gd₂Sn₂O₆ at 2.1 Å (the cut goes through a plane of Gd₂Sn₂O₄, and leaves it partly filled, with GdSnO₂)", "on_the_relaxed_bare_face": "each element's outermost atom lies at a depth of 0.0 Å for O, 0.3 Å for Sn and 0.3 Å for Gd", "hse06_gap_eV": 4.56, "r2scan_rvv10_gap_without_spin_orbit_coupling_eV": 3.6, "spin_orbit_coupling_included": true, "bare_ionisation_energy_eV": 7.09, "bare_electron_affinity_eV": 2.53}, "film": {"formula": "YB12", "space_group": "Fm-3m", "lattice_lengths_A": [7.488, 7.488, 7.488], "face": "(110)", "cells_in_the_ending": 1, "outer_planes_before_relaxing": "YB₂, B₅ at 0.9 Å, B₅ at 1.8 Å, YB₂ at 2.6 Å", "on_the_relaxed_bare_face": "each element's outermost atom lies at a depth of 0.0 Å for Y and 0.1 Å for B", "note": "The lattice lengths are the unstrained crystal's, and the bare levels the strained film's.", "bare_work_function_eV": 3.28}, "fit": "2 cells of YB₁₂(110) on 1 of Gd₂Sn₂O₇(110), with [001] along [1-10], in 76.9 Å² and 214 atoms; the film is strained by −1.5% and −1.5% in the plane and +0.3% along its normal", "values": {"electron_barrier_eV": 0.93, "hole_barrier_eV": 3.63, "work_of_separation_J_per_m2": 1.88, "shortest_distance_across_A": 1.31, "interface_dipole_eV": -0.18}, "standard_errors": {}, "definitions": {"electron_barrier_eV": "The substrate's conduction edge less the Fermi level.", "hole_barrier_eV": "The Fermi level less the substrate's valence edge.", "work_of_separation_J_per_m2": "The energy to part the interface into two relaxed slabs, with the film still strained.", "shortest_distance_across_A": "The shortest distance between an atom of the substrate and one of the film.", "interface_dipole_eV": "How far joining raises the film's levels against the substrate's, from where a common vacuum level puts them."}, "search": ["the learned potential PET-MAD, with D3's dispersion, relaxed 30 placings of 3 pairs of endings, and has a work of separation of 1.95 J/m² for this one", "Gd₂Sn₂O₇ ends, before relaxing and in one cell of its face, in GdSnO₂, O₂ at 0.6 Å, Gd₂Sn₂O₆ at 2.1 Å (the cut goes through a plane of Gd₂Sn₂O₄, and leaves it partly filled, with GdSnO₂)", "YB₁₂ ends, before relaxing and in one cell of its face, in YB₂, B₅ at 0.9 Å, B₅ at 1.8 Å, YB₂ at 2.6 Å", "the potential has no spin, and was given Y in place of Gd"], "other_endings": ["in the same DFT with YB₁₂ ending in B₅, B₅ at 0.9 Å, YB₂ at 1.8 Å, B₅ at 2.7 Å, which ranks 0.22 J/m² behind: electron barrier 1.07 eV, hole barrier 3.49 eV, dipole +1.93 eV and work of separation 1.66 J/m², with a bare work function of 5.53 eV for YB₁₂ and B–O nearest across (its joined cell's furthest atom, of O, moved 1.70 Å; less sure, for a rearranged joined cell and the start of a reaction or of mixing)", "in the same DFT with YB₁₂ ending in B₂, B₃ at 0.9 Å, YB₂ at 1.8 Å, B₅ at 2.6 Å (the cut goes through a plane of B₅, and leaves it partly filled, with B₂), which ranks 1.07 J/m² behind: electron barrier 0.87 eV, hole barrier 3.69 eV, dipole +1.32 eV and work of separation 0.98 J/m², with a bare work function of 4.72 eV for YB₁₂ and B–O nearest across (its joined cell's furthest atom, of B, moved 1.80 Å; less sure, for a rearranged joined cell, a rearranged bare slab and the start of a reaction or of mixing)"], "bonding": "shortest distance across 1.31 Å (B–O, the film's atom first); contacts within 1.17 times their covalent radii and 0.7 Å of both atoms' shortest: B–O 2.6 per nm² at 1.31–1.43 Å, Y–O 3.9 per nm² at 2.20–2.57 Å, B–Sn 1.3 per nm² at 2.52 Å, B–Gd 2.6 per nm² at 2.87–3.25 Å", "structure": {"cell_A": [[7.375, 0.0, 0.0], [0.0, 10.43, 0.0], [0.0, 0.0, 43.2]], "symbols": "O O Gd Sn O O Gd Gd Sn Sn O O O O O O O O O O Gd Gd Sn Sn O O O O Gd Gd Sn Sn O O O O O O O O O O Gd Gd Sn Sn O O O O Gd Gd Sn Sn O O O O O O O O O O Gd Gd Sn Sn O O O O Gd Gd Sn Sn O O O O O O O O O O Gd Gd Sn Sn O O O O Gd Gd Sn Sn O O O O O O O O Gd Sn O O B B B B B B B B B B Y B B B B B B B B B B B B Y B B B B B B B B B B B B Y B B B B B B B B B B B B Y B B B B B B B B B B B B Y B B B B B B B B B B B B Y B B B B B B B B B B B B Y B B B B B B B B B B B B Y B B", "substrate_atoms": 110, "positions_from_the_learned_potential_A": [[5.66, 2.61, 6.8], [1.72, 2.61, 6.8], [3.69, 3.91, 7.1], [7.37, 3.71, 7.06], [1.5, 5.18, 7.22], [5.88, 5.18, 7.22], [1.85, 1.31, 8.83], [5.52, 1.32, 8.82], [1.76, 6.42, 8.79], [5.62, 6.42, 8.79], [3.69, 2.79, 8.87], [7.37, 0.16, 8.91], [7.37, 7.39, 8.76], [3.69, 5.89, 8.45], [7.37, 2.98, 8.9], [3.69, 10.33, 8.74], [1.62, 5.19, 10.38], [2.15, 7.84, 10.21], [5.23, 7.84, 10.21], [5.76, 5.19, 10.38], [7.37, 9.18, 10.53], [3.69, 3.81, 10.77], [0.0, 3.9, 10.67], [3.69, 9.18, 10.48], [5.79, 2.62, 10.95], [5.26, 10.4, 10.94], [2.11, 10.4, 10.94], [1.59, 2.62, 10.94], [5.53, 6.52, 12.46], [1.84, 6.52, 12.46], [5.53, 1.3, 12.46], [1.84, 1.3, 12.46], [0.0, 7.82, 12.46], [3.69, 5.21, 12.46], [3.69, 2.21, 12.46], [0.0, 0.4, 12.46], [3.69, 8.22, 12.46], [0.0, 4.82, 12.46], [5.25, 0.0, 14.03], [5.81, 2.61, 14.03], [1.56, 2.61, 14.03], [2.12, 0.0, 14.03], [3.69, 3.91, 14.31], [0.0, 9.13, 14.31], [3.69, 9.13, 14.31], [0.0, 3.91, 14.31], [2.12, 7.82, 14.59], [1.56, 5.21, 14.59], [5.81, 5.21, 14.59], [5.25, 7.82, 14.59], [1.84, 1.3, 16.15], [5.53, 1.3, 16.15], [1.84, 6.52, 16.15], [5.53, 6.52, 16.15], [3.69, 2.61, 16.15], [0.0, 0.0, 16.15], [0.0, 7.43, 16.15], [3.69, 5.61, 16.15], [0.0, 3.0, 16.15], [3.69, 10.03, 16.15], [1.56, 5.21, 17.71], [2.12, 7.82, 17.71], [5.25, 7.82, 17.71], [5.81, 5.21, 17.71], [0.0, 9.13, 17.99], [3.69, 3.91, 17.99], [0.0, 3.91, 17.99], [3.69, 9.13, 17.99], [5.81, 2.61, 18.28], [5.25, 0.0, 18.28], [2.12, 0.0, 18.28], [1.56, 2.61, 18.28], [5.58, 6.52, 19.77], [1.86, 6.53, 19.75], [5.52, 1.31, 19.8], [1.84, 1.3, 19.79], [0.01, 7.8, 19.81], [3.73, 5.26, 19.78], [3.68, 2.25, 19.84], [7.36, 0.39, 19.81], [3.74, 8.16, 19.93], [7.29, 4.81, 19.86], [5.24, 10.39, 21.3], [5.8, 2.62, 21.37], [1.45, 2.57, 21.33], [2.15, 10.32, 21.23], [3.82, 3.96, 21.59], [7.35, 9.22, 21.61], [3.72, 9.07, 21.8], [7.34, 3.91, 21.75], [2.0, 7.85, 22.06], [1.65, 5.13, 21.79], [5.92, 5.31, 22.2], [5.39, 7.91, 22.29], [1.88, 1.2, 23.13], [5.47, 1.18, 23.32], [1.84, 6.33, 23.35], [5.53, 6.61, 23.94], [3.66, 2.65, 23.24], [7.37, 0.04, 23.34], [0.28, 7.01, 24.37], [3.7, 5.66, 23.53], [7.33, 2.86, 23.61], [3.64, 10.19, 23.49], [1.63, 4.79, 24.83], [5.62, 4.72, 25.01], [3.6, 3.72, 25.11], [0.47, 3.21, 25.52], [4.9, 1.83, 25.46], [1.95, 1.84, 25.27], [1.56, 8.78, 36.24], [4.39, 10.04, 36.4], [6.77, 6.33, 36.22], [6.11, 10.04, 36.4], [3.72, 6.32, 36.21], [3.02, 9.24, 35.66], [0.54, 7.43, 35.77], [0.1, 9.24, 35.65], [2.58, 7.43, 35.77], [5.25, 5.98, 35.46], [5.25, 8.36, 34.63], [1.56, 10.01, 34.89], [1.56, 6.49, 34.74], [5.25, 5.88, 33.74], [0.37, 7.45, 33.83], [2.86, 9.21, 33.84], [2.75, 7.45, 33.82], [0.26, 9.21, 33.84], [6.56, 6.63, 32.91], [4.02, 10.08, 32.95], [3.94, 6.63, 32.91], [6.47, 10.09, 32.95], [1.56, 8.42, 32.95], [1.56, 5.75, 32.06], [5.25, 7.51, 32.06], [5.25, 9.2, 32.06], [1.56, 8.42, 31.2], [4.01, 10.11, 31.16], [6.56, 6.64, 31.18], [6.48, 10.1, 31.15], [3.92, 6.65, 31.16], [2.83, 9.24, 30.3], [0.42, 7.43, 30.33], [0.27, 9.22, 30.27], [2.71, 7.45, 30.26], [5.23, 5.8, 30.39], [5.21, 8.39, 29.49], [1.55, 10.07, 29.37], [1.54, 6.67, 29.05], [5.2, 5.79, 28.73], [0.09, 7.55, 28.58], [2.9, 9.2, 28.52], [2.96, 7.44, 28.32], [0.21, 9.27, 28.47], [6.15, 6.74, 27.7], [4.19, 10.01, 27.56], [4.27, 6.61, 27.5], [6.33, 10.11, 27.57], [1.52, 8.2, 27.86], [0.82, 6.14, 26.45], [5.28, 7.47, 26.3], [5.31, 9.06, 26.64], [1.56, 3.57, 36.24], [4.39, 4.82, 36.4], [6.77, 1.11, 36.22], [6.11, 4.82, 36.4], [3.72, 1.1, 36.21], [3.02, 4.03, 35.66], [0.54, 2.21, 35.77], [0.1, 4.02, 35.65], [2.58, 2.21, 35.77], [5.25, 0.77, 35.46], [5.25, 3.14, 34.63], [1.56, 4.79, 34.89], [1.56, 1.27, 34.74], [5.25, 0.66, 33.74], [0.37, 2.23, 33.83], [2.86, 3.99, 33.84], [2.75, 2.23, 33.82], [0.26, 4.0, 33.84], [6.56, 1.42, 32.91], [4.02, 4.87, 32.95], [3.94, 1.42, 32.91], [6.47, 4.87, 32.95], [1.56, 3.21, 32.95], [1.56, 0.53, 32.06], [5.25, 2.3, 32.06], [5.25, 3.98, 32.06], [1.57, 3.18, 31.2], [3.95, 4.9, 31.19], [6.53, 1.46, 31.14], [6.54, 4.89, 31.19], [3.97, 1.47, 31.13], [2.75, 4.11, 30.26], [0.33, 2.32, 30.24], [0.41, 4.1, 30.32], [2.8, 2.32, 30.23], [5.25, 0.6, 30.28], [5.26, 3.14, 29.46], [1.59, 4.89, 29.02], [1.56, 1.35, 29.41], [5.26, 0.67, 28.57], [0.44, 2.23, 28.41], [3.01, 3.97, 28.43], [2.63, 2.24, 28.38], [0.15, 4.0, 28.61], [6.55, 1.41, 27.57], [4.37, 4.8, 27.64], [3.77, 1.14, 27.86], [6.28, 4.91, 27.8], [1.51, 3.55, 27.68], [1.54, 0.33, 26.77], [5.74, 2.31, 26.38], [5.82, 4.25, 26.32]], "relaxed_positions_A": [[5.66, 2.61, 6.8], [1.72, 2.61, 6.8], [3.69, 3.91, 7.1], [7.37, 3.71, 7.06], [1.5, 5.18, 7.22], [5.88, 5.18, 7.22], [1.85, 1.31, 8.83], [5.52, 1.32, 8.82], [1.76, 6.42, 8.79], [5.62, 6.42, 8.79], [3.69, 2.79, 8.87], [7.37, 0.16, 8.91], [7.37, 7.39, 8.76], [3.69, 5.89, 8.45], [7.37, 2.98, 8.9], [3.69, 10.33, 8.74], [1.62, 5.19, 10.38], [2.15, 7.84, 10.21], [5.23, 7.84, 10.21], [5.76, 5.19, 10.38], [7.37, 9.18, 10.53], [3.69, 3.81, 10.77], [0.0, 3.9, 10.67], [3.69, 9.18, 10.48], [5.79, 2.62, 10.95], [5.26, 10.4, 10.94], [2.11, 10.4, 10.94], [1.59, 2.62, 10.94], [5.53, 6.52, 12.46], [1.84, 6.52, 12.46], [5.53, 1.3, 12.46], [1.84, 1.3, 12.46], [0.0, 7.82, 12.46], [3.69, 5.21, 12.46], [3.69, 2.21, 12.46], [0.0, 0.4, 12.46], [3.69, 8.22, 12.46], [0.0, 4.82, 12.46], [5.25, 0.0, 14.03], [5.81, 2.61, 14.03], [1.56, 2.61, 14.03], [2.12, 0.0, 14.03], [3.69, 3.91, 14.31], [0.0, 9.13, 14.31], [3.69, 9.13, 14.31], [0.0, 3.91, 14.31], [2.12, 7.82, 14.59], [1.56, 5.21, 14.59], [5.81, 5.21, 14.59], [5.25, 7.82, 14.59], [1.84, 1.3, 16.15], [5.53, 1.3, 16.15], [1.84, 6.52, 16.15], [5.53, 6.52, 16.15], [3.69, 2.61, 16.15], [0.0, 0.0, 16.15], [0.0, 7.43, 16.15], [3.69, 5.61, 16.15], [0.0, 3.0, 16.15], [3.69, 10.03, 16.15], [1.56, 5.21, 17.71], [2.12, 7.82, 17.71], [5.25, 7.82, 17.71], [5.81, 5.21, 17.71], [0.0, 9.13, 17.99], [3.69, 3.91, 17.99], [0.0, 3.91, 17.99], [3.69, 9.13, 17.99], [5.81, 2.61, 18.28], [5.25, 0.0, 18.28], [2.12, 0.0, 18.28], [1.56, 2.61, 18.28], [5.57, 6.53, 19.88], [1.86, 6.52, 19.8], [5.52, 1.31, 19.81], [1.85, 1.3, 19.8], [0.02, 7.82, 19.83], [3.72, 5.25, 19.8], [3.69, 2.23, 19.82], [7.37, 0.41, 19.82], [3.71, 8.18, 19.92], [7.32, 4.81, 19.86], [5.25, 10.38, 21.31], [5.8, 2.63, 21.37], [1.52, 2.6, 21.33], [2.14, 10.32, 21.25], [3.8, 3.98, 21.66], [7.37, 9.23, 21.65], [3.71, 9.08, 21.81], [7.36, 3.91, 21.74], [2.03, 7.83, 22.11], [1.62, 5.17, 21.85], [5.9, 5.29, 22.15], [5.38, 7.88, 22.21], [1.89, 1.24, 23.21], [5.48, 1.2, 23.35], [1.82, 6.32, 23.44], [5.53, 6.61, 23.89], [3.69, 2.69, 23.37], [7.39, 0.04, 23.43], [0.19, 6.97, 24.36], [3.69, 5.66, 23.59], [7.36, 2.91, 23.53], [3.66, 10.2, 23.49], [1.64, 4.82, 24.92], [5.65, 4.9, 25.27], [3.57, 3.65, 25.32], [0.31, 3.2, 25.55], [4.92, 1.8, 25.53], [1.93, 1.86, 25.38], [1.46, 8.74, 36.42], [4.29, 9.99, 36.58], [6.66, 6.28, 36.39], [6.0, 10.0, 36.58], [3.62, 6.28, 36.38], [2.92, 9.2, 35.84], [0.44, 7.39, 35.95], [-0.01, 9.2, 35.83], [2.47, 7.39, 35.95], [5.14, 5.94, 35.64], [5.14, 8.31, 34.81], [1.45, 9.97, 35.07], [1.46, 6.44, 34.91], [5.14, 5.84, 33.92], [0.27, 7.4, 34.0], [2.76, 9.17, 34.02], [2.64, 7.41, 34.0], [0.15, 9.17, 34.01], [6.45, 6.59, 33.09], [3.92, 10.04, 33.13], [3.83, 6.59, 33.09], [6.37, 10.04, 33.12], [1.45, 8.38, 33.13], [1.45, 5.7, 32.24], [5.14, 7.47, 32.24], [5.14, 9.15, 32.24], [1.45, 8.37, 31.37], [3.89, 10.05, 31.33], [6.48, 6.61, 31.35], [6.4, 10.04, 31.33], [3.79, 6.62, 31.36], [2.7, 9.2, 30.45], [0.32, 7.4, 30.45], [0.2, 9.2, 30.46], [2.59, 7.4, 30.41], [5.12, 5.83, 30.59], [5.12, 8.38, 29.65], [1.45, 10.05, 29.51], [1.45, 6.59, 29.21], [5.09, 5.82, 28.96], [0.05, 7.5, 28.66], [2.73, 9.16, 28.65], [2.82, 7.43, 28.52], [0.16, 9.2, 28.64], [6.13, 6.63, 27.89], [3.99, 9.96, 27.66], [4.12, 6.6, 27.76], [6.27, 10.0, 27.73], [1.43, 8.17, 27.86], [0.89, 6.03, 26.64], [5.18, 7.42, 26.38], [5.12, 9.01, 26.82], [1.46, 3.53, 36.42], [4.29, 4.78, 36.58], [6.66, 1.07, 36.39], [6.0, 4.78, 36.58], [3.62, 1.06, 36.38], [2.92, 3.99, 35.84], [0.44, 2.17, 35.95], [-0.01, 3.98, 35.83], [2.47, 2.17, 35.95], [5.14, 0.72, 35.64], [5.14, 3.1, 34.81], [1.45, 4.75, 35.07], [1.46, 1.23, 34.91], [5.14, 0.62, 33.92], [0.27, 2.19, 34.0], [2.76, 3.95, 34.02], [2.64, 2.19, 34.0], [0.15, 3.95, 34.01], [6.45, 1.38, 33.09], [3.92, 4.83, 33.13], [3.83, 1.38, 33.09], [6.37, 4.83, 33.12], [1.45, 3.17, 33.13], [1.45, 0.49, 32.24], [5.14, 2.26, 32.24], [5.14, 3.94, 32.24], [1.46, 3.16, 31.35], [3.87, 4.85, 31.34], [6.42, 1.41, 31.31], [6.4, 4.85, 31.35], [3.87, 1.41, 31.32], [2.68, 4.04, 30.38], [0.24, 2.24, 30.42], [0.25, 4.04, 30.43], [2.68, 2.25, 30.44], [5.15, 0.53, 30.46], [5.14, 3.04, 29.56], [1.46, 4.84, 29.15], [1.46, 1.31, 29.55], [5.15, 0.56, 28.74], [0.34, 2.19, 28.57], [2.9, 3.99, 28.48], [2.57, 2.23, 28.56], [0.02, 3.99, 28.66], [6.46, 1.29, 27.79], [4.29, 4.85, 27.83], [3.68, 1.09, 28.04], [6.08, 4.87, 27.98], [1.41, 3.54, 27.79], [1.46, 0.28, 26.84], [5.92, 1.87, 26.37], [5.36, 5.59, 26.49]], "largest_force_eV_per_A": 0.2}, "notes_on_the_results": {"warnings": ["Gd₂Sn₂O₇'s bare levels, and so the dipole, are those of its partly filled plane, and may be far from a real surface's. So may the line-up, where the crystals hardly bond.", "The joined cell has rearranged, moving an atom of O in Gd₂Sn₂O₇ by 1.2 Å and an atom of B in YB₁₂ by 1.7 Å, and another search could end elsewhere.", "The crystals have begun to react or mix, and the values include that. These atoms have lost at least half of their shortest bonds to their own crystal, and are bonded to the other: 1 O of Gd₂Sn₂O₇ (from Sn to B) and 1 B of YB₁₂ (from B to O).", "Relaxation hadn't settled in the joined cell (0.20 eV/Å)."]}, "run_times": ["structure search with the learned potential PET-MAD and D3 (214 atoms): 896 s on 16 vCPUs (AMD EPYC).", "r²SCAN+rVV10 potentials and edges of a bulk crystal in our DFT code (22 atoms): 8 s on 16 vCPUs (AMD EPYC).", "HSE06 band edges of a bulk crystal in our DFT code (22 atoms): 67 s on 60 vCPUs (AMD EPYC).", "r²SCAN+rVV10 relaxation of a slab in our DFT code, 8 runs (110 to 214 atoms): 589 to 4,480 s each on 16 vCPUs (Intel Xeon).", "r²SCAN+rVV10 single point of a slab in our DFT code, 4 runs (110 to 214 atoms): 433 to 6,254 s each on 16 vCPUs (Intel Xeon).", "r²SCAN+rVV10 relaxation of a slab in our DFT code, 4 runs (104 atoms): 126 to 230 s each on 16 vCPUs (AMD EPYC, Intel Xeon).", "r²SCAN+rVV10 single point of a slab in our DFT code, 3 runs (104 atoms): 52 to 69 s each on 16 vCPUs (Intel Xeon)."]}